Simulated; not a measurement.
{"film": "amorphous In–W oxide (In:W = 5:1)", "defect": "one H in an oxygen vacancy", "series": "Single H atoms in oxygen vacancies in amorphous In–W oxide (In:W = 5:1), from site to site", "method": "Plane-wave PAW DFT in our DFT code, at the one k-point (¼, ¼, ¼) and at the film's own fixed lattice. r²SCAN found the structures, with the middle of a smooth cutoff at 330 eV in the searches and then at 540 eV. HSE06, DD-PBE0 and HISS are single points at those structures, at 510 eV. DD-PBE0 has 1/ε∞ = 0.258 of exact exchange, by the film's calculated ε∞, and HISS is a double range-separated hybrid. An even number of electrons was relaxed without spin, and then tested for a lower magnetic state in r²SCAN, but in the hybrids' single points only at saddles with a narrow gap, and where W has about a fifth or more of r²SCAN's highest filled level. \"HSE06, relaxed\" is no single point, but has each structure converged again in HSE06. At each charge DFT relaxed starting structures about the site, and for a full shell that stayed there a learned potential proposed more. The lowest form at the site was taken, which needn't be the lowest in the cell. Where hops were searched, it then settled, step by step, into any lower minimum that it reaches with its electrons kept, either over less than 0.2 eV or, if that minimum is no hop away, by a way no higher than its lowest hop. Values are for the settled form unless they say otherwise. No search was made for single electrons on one or two W ions, which r²SCAN may not hold. Only forms with the H on metal were searched, and a hydroxyl beside trapped electrons may lie lower, as one did by 1.1 eV in r²SCAN in a cell of amorphous SnO₂. Further electrons count as the defect's if a metal within 4.2 Å of the H has a good share of them, so their trap may be a new bond beside it. Some starts at −1 moved metals, an O or the H by 1 to 3 Å to make room for one, and how fast such a form arises is unknown. The learned potential followed up only the first round of those starts, and only where that gave a new or lower form. A hop moves an O or H by over 1.5 Å to another site, or changes what an H is bonded to. It keeps any trapped electrons at every minimum and saddle on its way, and in r²SCAN has a barrier back of at least 0.15 eV. Its barrier is r²SCAN's highest saddle over the start, with no zero-point energy or correction for images. Where it has several, those within 0.1 eV of that one were tested too, and some lower ones, as where its prefactor is large. Its rate adds the waiting time over any of them that lengthens the wait by a quarter or more in some method. An untested one may still be the slowest. A rate is along that one way, and counts no time in any minimum but the start. A hop's end may fall further. A single hop may be undone, so these aren't the activation energies of diffusion. Climbing-image nudged elastic bands (NEBs) ran towards the likeliest neighbouring minima. A saddle was sought at each hump, and any that converged was relaxed down both sides, until saddles, or NEBs with no hump, joined the two ends, or a few rounds had run. The lowest hops found are given, with each sort of end in turn. Rates are from harmonic transition-state theory with quantum modes and no thermal expansion, times Skodje and Truhlar's tunnelling factor for a parabolic barrier. A prefactor is one saddle's rate divided by exp(−barrier/kT), so it includes the zero-point energy, which the barrier leaves out. Every method's rate has r²SCAN's prefactor, in which any other mode within 15 cm⁻¹ of zero counts as 15. The modes are the whole cell's, at the lower cutoff. Structures and charges are r²SCAN's. A metal counts as bonded to O and to H within 2.65 and 2.45 Å for In and 2.55 and 2.25 Å for W. A bond to O is broken or made if it passes that by 0.15 Å on both sides. Coordinates are in Å from the O, the vacant site, the H or the middle of two H.", "film's_making": "The film is modelled by 6 cubic and periodic cells of 165 atoms, with no surface and no hydrogen of their own. They're fully oxidised (In at +3, W at +6), so no cation dopes them, and they have no carriers. A learned potential cooled each from a melt, at 30 K/ps from 1,900 to 700 K, at no pressure. Its cations began mixed at random, and cells so small can't show whether they would separate. r²SCAN relaxed the cells to zero pressure, though a cube keeps a shear stress, mostly of 1 to 2 GPa, and aged them: it put a vacancy (neutral, and +2) or a proton at each O, or a hydride beside each metal atom, relaxed, undid that and relaxed again, and kept forms that were over 0.04 eV lower with no O–O or metal–metal bond. A wider search can still find lower ones. A sputtered or ALD film isn't made so, and its structure may differ.", "known_errors": "A random sample of defects was repeated, across some tens of amorphous oxides of In or Sn with various other cations. At the same structures, 55 r²SCAN barriers differed in VASP by 0.04 eV (root mean square; 5% of their mean). Against the RPA at the same structures, 227 barriers differed by 14% of their mean in r²SCAN, 8% in HSE06, 7% in DD-PBE0 and 18% in HISS (root mean squares). On average r²SCAN's were 7% lower, and HISS's 7% higher. The following tests are of the same methods in amorphous In–Ga–Zn oxides, and not in this film. At 34 sites r²SCAN's search was repeated with twice the effort and another seed. Of their 50 lowest barriers, 37 stayed within 0.05 eV. The rest moved by a median of 24%, and three several-fold, mostly as the defect began in another form. At the full cutoff and with opposite finite differences, 12 hops' r²SCAN prefactors moved by 0.08 of a decade (root mean square; 20%), but the harmonic approximation itself wasn't tested. Converged again in cells eight times as large, in r²SCAN at the lower cutoff, 61 barriers moved by 0.10 eV (root mean square; 12% of their mean), and most where the defect rearranges the film widely. Nine more had saddles whose filled level lay over r²SCAN's conduction edge or within 0.3 eV of it, and at least four of those ionised. Even with their electrons kept at the defect, the nine fell by 25% on average (17% in HSE06 at those structures), and two by over 75%.", "lab_check": "Nothing that this method gives for defects in this film has been checked against measurements. Against six measured amorphous oxides with Sn or Mg, HSE06's gaps were on average 31% too narrow, and HISS's and DD-PBE0's 12 and 15% off (root mean squares). What follows is of the same method in oxides of In, Ga and Zn alone. We found no measured barrier or rate that is known to be this defect's, so these values are unchecked. Models of films' anneals and transistors' drift that were built on like calculations have missed their tests against measurements.", "cell": {"atoms": "In50 W10 O105", "side_Å": 13.11, "film's_density_g/cm³": 6.73}, "site": "cell 1, site 89 (In3), an O that was chosen at random, apart from its cell's others", "charges": [{"charge": "+1", "start": {"vacant_O_site_in_the_perfect_film": {"its_metals_(and_how_many_O_each_has)": "In at 2.05 Å (5 O), In at 2.08 Å (5 O), In at 2.11 Å (6 O)", "Bader_charge_e": -1.26, "electron's_potential_energy_over_the_mean_at_O_eV": 0.93}, "hydrogen_is": "H on metal", "hydrogen": [{"nearest_O_Å": 2.474, "its_metals": "In at 1.90 Å (5 O), In at 1.93 Å (4 O)", "Bader_charge_e": -0.46}]}, "search": "36 relaxations at neighbouring places, 18 NEBs and 23 saddles", "ionising": "It can give electrons to the conduction band, as it becomes a hydroxyl. In r²SCAN the lowest such way found has its top 1.05 eV over the start. That is only an upper bound, and has no rate, since the band lies well over its true edge at this k-point.", "hops": [{"hop": "from H on metal to a hydroxyl", "saddles_on_the_way": 1, "H_moves_Å": [2.13], "film's_change": {"furthest_move": "O by 1.25 Å", "move_over_0.5_Å": "2 O", "bonds_broken": "3 In–O", "bonds_made": "2 In–O"}, "saddle": {"its_unstable_mode_moves_most": "H", "hydrogen": [{"nearest_O_Å": 1.458, "its_metals": "In at 2.01 Å (4 O), In at 2.08 Å (5 O)", "Bader_charge_e": -0.05}], "atoms_within_3.5_Å_of_the_moving_H_xyz": "H 0.00 0.00 0.00; O 0.82 -1.20 0.14; In -1.04 1.11 -1.32; In 0.97 1.62 0.87; O 1.43 1.49 -1.24; O -1.61 -1.05 1.71; In -0.21 -2.15 -1.55; O 0.66 0.43 2.64; In 0.41 -1.66 2.25; O -1.33 -0.54 -2.55; In 3.02 -1.23 0.24; O 1.20 -1.27 -2.82; O -2.81 1.86 -0.58; O -1.89 -2.89 -0.34; O -0.60 2.80 1.98", "imaginary_wavenumber_cm⁻¹": 1185}, "end": {"hydrogen_is": "a hydroxyl", "hydrogen": [{"nearest_O_Å": 0.971, "next_O_Å": 2.11, "between_those_O_Å": 2.69, "nearest_O's_metals": "In at 2.21 Å (6 O), In at 2.25 Å (6 O), In at 2.33 Å (6 O)", "Bader_charge_e": 0.53}], "trapped_electrons": {"of_the_highest_filled_level": "In with 4 O has 17% (and gains 0.60 e), In with 3 O has 17% (and gains 0.54 e)", "closest_of_those_metals": "In–In at 2.76 Å, against 3.49 in the perfect film"}}, "end_over_the_start_eV": {"r²SCAN": -0.05, "HSE06": -0.3, "DD-PBE0": -0.3, "HISS": -0.35, "HSE06, relaxed": -0.28}, "barrier_eV": {"r²SCAN": 0.98, "HSE06": 0.92, "DD-PBE0": 0.94, "HISS": 1.04, "HSE06, relaxed": 0.95}, "barrier's_range_across_methods": {"eV": 0.11, "percent_of_their_mean": 12}, "zero-point_change_eV": -0.05, "rates": {"100 °C": {"prefactor_THz": 67.0, "log10_of_the_rate_per_second": {"r²SCAN": 0.6, "HSE06": 1.3, "DD-PBE0": 1.2, "HISS": -0.2, "HSE06, relaxed": 1.0}, "range_in_decades": 1.5, "H's_rate_over_D's": 3.4}, "250 °C": {"prefactor_THz": 27.0, "log10_of_the_rate_per_second": {"r²SCAN": 4.0, "HSE06": 4.5, "DD-PBE0": 4.4, "HISS": 3.5, "HSE06, relaxed": 4.3}, "range_in_decades": 1.1, "H's_rate_over_D's": 2.1}, "400 °C": {"prefactor_THz": 20.0, "log10_of_the_rate_per_second": {"r²SCAN": 5.9, "HSE06": 6.4, "DD-PBE0": 6.3, "HISS": 5.5, "HSE06, relaxed": 6.2}, "range_in_decades": 0.8, "H's_rate_over_D's": 1.8}}}, {"hop": "H moves among the metals", "saddles_on_the_way": 1, "H_moves_Å": [5.38], "film's_change": {"furthest_move": "O by 1.35 Å", "move_over_0.5_Å": "1 O and 1 In", "bonds_broken": "1 In–O"}, "saddle": {"its_unstable_mode_moves_most": "H", "hydrogen": [{"nearest_O_Å": 2.03, "its_metals": "In at 1.68 Å (4 O)", "Bader_charge_e": -0.28}], "atoms_within_3.5_Å_of_the_moving_H_xyz": "H 0.00 0.00 0.00; In -1.63 -0.40 -0.10; O 1.46 -0.86 1.11; O 1.63 -0.84 -1.66; O -2.11 1.69 -0.35; O 0.41 2.67 -0.59; W 2.65 -0.83 -0.19; O -1.81 -0.94 -2.28; In 0.00 -2.35 -1.98; O -1.57 -2.63 -0.39; W -1.08 2.93 0.43; O -0.80 2.26 2.05; In 0.87 -0.73 3.07; O -2.91 -0.45 1.52", "imaginary_wavenumber_cm⁻¹": 166}, "end": {"hydrogen_is": "H on metal", "hydrogen": [{"nearest_O_Å": 2.532, "its_metals": "In at 1.88 Å (4 O), In at 1.95 Å (5 O)", "Bader_charge_e": -0.42}]}, "end_over_the_start_eV": {"r²SCAN": 0.2, "HSE06": 0.2, "DD-PBE0": 0.2, "HISS": 0.25, "HSE06, relaxed": 0.19}, "barrier_eV": {"r²SCAN": 1.21, "HSE06": 1.26, "DD-PBE0": 1.27, "HISS": 1.39, "HSE06, relaxed": 1.28}, "barrier's_range_across_methods": {"eV": 0.19, "percent_of_their_mean": 14}, "zero-point_change_eV": -0.04, "rates": {"100 °C": {"prefactor_THz": 12.0, "log10_of_the_rate_per_second": {"r²SCAN": -3.2, "HSE06": -4.0, "DD-PBE0": -4.1, "HISS": -5.7, "HSE06, relaxed": -4.2}, "range_in_decades": 2.5, "H's_rate_over_D's": 1.2}, "250 °C": {"prefactor_THz": 11.0, "log10_of_the_rate_per_second": {"r²SCAN": 1.4, "HSE06": 0.9, "DD-PBE0": 0.8, "HISS": -0.4, "HSE06, relaxed": 0.7}, "range_in_decades": 1.8, "H's_rate_over_D's": 1.2}, "400 °C": {"prefactor_THz": 11.0, "log10_of_the_rate_per_second": {"r²SCAN": 4.0, "HSE06": 3.6, "DD-PBE0": 3.5, "HISS": 2.6, "HSE06, relaxed": 3.5}, "range_in_decades": 1.4, "H's_rate_over_D's": 1.2}}}, {"hop": "from H on metal to a hydroxyl", "saddles_on_the_way": 1, "H_moves_Å": [1.62], "film's_change": {"furthest_move": "O by 0.50 Å", "bonds_broken": "1 In–O"}, "saddle": {"its_unstable_mode_moves_most": "H", "hydrogen": [{"nearest_O_Å": 1.291, "next_O_Å": 2.49, "between_those_O_Å": 2.81, "nearest_O's_metals": "W at 1.85 Å (5 O), In at 2.35 Å (6 O)", "Bader_charge_e": 0.12}], "atoms_within_3.5_Å_of_the_moving_H_xyz": "H 0.00 0.00 0.00; O -0.47 -0.91 0.78; In -0.05 0.98 -1.94; In 1.90 1.36 0.23; O 2.00 -1.40 -0.46; O 1.71 0.26 2.04; W -1.86 -1.99 0.21; In 1.55 -1.82 1.57; O -1.85 1.78 -1.27; In -1.54 2.54 0.60; O 0.42 2.66 1.39; O 2.36 1.15 -1.86; O -0.26 -0.70 -3.14; O -2.71 -1.30 -1.21; In 0.94 -2.26 -2.12; O -0.75 -3.02 -0.92", "imaginary_wavenumber_cm⁻¹": 1336}, "end": {"hydrogen_is": "a hydroxyl", "hydrogen": [{"nearest_O_Å": 0.989, "next_O_Å": 2.51, "between_those_O_Å": 2.76, "nearest_O's_metals": "W at 1.95 Å (5 O), In at 2.30 Å (6 O)", "Bader_charge_e": 0.55}], "trapped_electrons": {"of_the_highest_filled_level": "In with 4 O has 17% (and gains 0.52 e), In with 4 O has 15% (and gains 0.50 e)", "closest_of_those_metals": "In–In at 2.80 Å, against 3.49 in the perfect film"}}, "end_over_the_start_eV": {"r²SCAN": 0.98, "HSE06": 0.81, "DD-PBE0": 0.82, "HISS": 0.94, "HSE06, relaxed": 0.81}, "barrier_eV": {"r²SCAN": 1.32, "HSE06": 1.27, "DD-PBE0": 1.29, "HISS": 1.45, "HSE06, relaxed": 1.28}, "barrier's_range_across_methods": {"eV": 0.18, "percent_of_their_mean": 14}, "zero-point_change_eV": -0.08, "rates": {"100 °C": {"prefactor_THz": 450.0, "log10_of_the_rate_per_second": {"r²SCAN": -3.2, "HSE06": -2.5, "DD-PBE0": -2.7, "HISS": -4.9, "HSE06, relaxed": -2.7}, "range_in_decades": 2.4, "H's_rate_over_D's": 4.2}, "250 °C": {"prefactor_THz": 140.0, "log10_of_the_rate_per_second": {"r²SCAN": 1.4, "HSE06": 1.9, "DD-PBE0": 1.7, "HISS": 0.2, "HSE06, relaxed": 1.8}, "range_in_decades": 1.7, "H's_rate_over_D's": 2.3}, "400 °C": {"prefactor_THz": 88.0, "log10_of_the_rate_per_second": {"r²SCAN": 4.0, "HSE06": 4.5, "DD-PBE0": 4.3, "HISS": 3.1, "HSE06, relaxed": 4.4}, "range_in_decades": 1.3, "H's_rate_over_D's": 1.9}}}]}], "note_on_the_runs": "A run of rough relaxations has up to four, with the time of all and the steps of the longest.", "run_times": ["rough r²SCAN relaxations of a search, in our DFT code, 9 runs (165 atoms): 535 to 1,094 s each on 4 vCPUs (AMD EPYC).", "rough r²SCAN bands, with their saddles and descents, in our DFT code, 18 runs (165 atoms): 774 to 7,799 s each on 4 vCPUs (AMD EPYC, Intel Xeon).", "r²SCAN saddle search and single point, in our DFT code, 4 runs (165 atoms): 402 to 738 s each on 8 vCPUs (AMD EPYC, Intel Xeon).", "single points in HSE06, DD-PBE0, HISS, with the search for lower states, in our DFT code, 6 runs (165 atoms): 44 to 75 s each on one H100.", "HSE06 saddle search and single point, in our DFT code, 3 runs (165 atoms): 38 to 39 s each on one H100.", "r²SCAN relaxation and single point, in our DFT code, 3 runs (165 atoms): 259 to 572 s each on 8 vCPUs (AMD EPYC, Intel Xeon).", "HSE06 relaxation and single point, in our DFT code, 3 runs (165 atoms): 26 to 39 s each on one H100.", "the whole cell's rough r²SCAN force constants, by finite differences, in our DFT code, 4 runs (165 atoms): 174 to 235 s each on one H100."]}